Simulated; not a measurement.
{"formula": "EuTc2O8", "space_group": "P-3m1", "property": "orbital make-up of the electronic states", "method": {"name": "r²SCAN+rVV10, with Löwdin's projections of the states", "program": "our DFT code", "known_error": "In our tests on 61 crystals, our DFT code and VASP agreed within 0.05 eV on a centre and 1 point on a share nine times in ten, but another choice of orbitals often changes a share by 10 to 60% of itself, and typically moves a centre by 0.1 eV, or by 0.3 for an early metal's d and 0.7 for a metal's p."}, "notes": ["Our DFT code projects the states on free atoms' orbitals, made orthogonal by Löwdin's method, and our own script averages over energy, so counts and shares are approximate.", "A shell's centre is the mean energy of the middle 80% of its filled states, over all its element's atoms, and its marks are the means around their 10% and 90% points. Its count includes its share of the bonds, so a formally empty shell has one too.", "What a shell has below the lowest energy that is counted, as in the 2s bands of N, O and F, is left out, so its count can be short.", "Energies are from the Fermi level, and states are counted down to −12 eV. A shell may have gaps between its marks, so its centre is a mean and needn't be a level. Weight in a distant band can pull a mark far out, and the centre too.", "Densities of states are of both spins, and are converged to about 5%, except beside narrow peaks and in dips. Those at the Fermi level are averaged over about 0.1 eV, so beside a steep edge they take in its tail.", "The rest of the states lies in shells that aren't named, such as most elements' outer s, or in no orbital, as between the atoms. Most metals' empty p shells aren't projected on, so their neighbours' counts and shares take in part of that weight.", "The d shell of Eu is wide enough to take in part of the neighbours' states, so its weight in the filled states and at the Fermi level can be too high.", "These states are calculated without spin–orbit coupling, which would split Eu 4f.", "The remaining notes are on the crystal's structure and ground state.", "r²SCAN can make the volume of a compound of divalent Eu 5% too small."], "caution": "The crystal's structure or ground state is in some doubt; see the notes after the results.", "values": {"filled_shells": {"Eu 5d": {"electrons_per_atom": 0.8, "centre_eV": -5.9, "lower_mark_eV": -7.9, "upper_mark_eV": -3.9}, "Eu 4f": {"electrons_per_atom": 6.7, "centre_eV": -0.27, "lower_mark_eV": -0.4, "upper_mark_eV": -0.1}, "Tc 4d": {"electrons_per_atom": 4.2, "centre_eV": -7.35, "lower_mark_eV": -7.9, "upper_mark_eV": -6.5}, "O 2p": {"electrons_per_atom": 4.6, "centre_eV": -5.04, "lower_mark_eV": -7.6, "upper_mark_eV": -3.6}}, "states_at_the_fermi_level_per_eV_per_atom": null, "mean_states_per_eV_per_atom_in_ranges_from_the_fermi_level": {"−1.5 to 0 eV": 0.42, "−0.3 to 0 eV": 1.17, "0 to 0.3 eV": 0.12, "0 to 1.5 eV": 0.48}, "shares_at_the_fermi_level_percent": {"Eu 4f": 84, "Tc 4d": 7, "O 2p": 6, "Eu 5d": 1, "the rest": 1}, "states_at_the_fermi_level_per_eV_per_atom_of_its_element": null}, "structure": {"cell": {"a": 6.366, "c": 4.9}, "sites": [["Eu", "1a", 0, 0, 0], ["Tc", "2d", "1/3", "2/3", 0.3637], ["O", "2d", "1/3", "2/3", 0.7095], ["O", "6i", 0.1841, 0.8159, 0.2555]], "relaxed_in": "r²SCAN+rVV10", "starting_structure": "a guess, made by putting other elements into another crystal's structure, and relaxing or resizing it with learned potentials"}, "ground_state": {"method": "r²SCAN+rVV10", "program": "our DFT code", "energy_above_hull_meV_per_atom": 6, "magnetic_order": "ferromagnetic", "kind_of_order_is_decided_in_this_method": false}, "notes_on_the_results": {"notes": ["No value is given for the states at the Fermi level, since the states vary too steeply with energy there for an average to describe them.", "Within 1.5 eV of the Fermi level the density of states, per eV and atom and averaged over about 0.1 eV, is highest (1.90) at −0.30 eV. It stays above half of that from −0.42 to −0.12 eV. Unaveraged, it is under 0.002, as in a gap or a very light band, from about −3.38 to −0.43 eV.", "The remaining notes are on the crystal's structure and ground state.", "The crystal's relaxation moved far from the starting structure.", "The magnetic order is undecided, since the lowest states are too close to rank with confidence.", "r²SCAN puts europium's filled 4f states too high, which often closes a gap, and then makes its magnetic order unreliable. In that functional the crystal's electrons nearly fill whole bands, so the real one may well be a semiconductor.", "r²SCAN+rVV10 can choose the wrong magnetic order in a metal."]}, "run_times": {"this_property": ["Our DFT code, r²SCAN+rVV10 single point with density of states (11 atoms, 7×7×7 k-mesh, 2,016-point k-mesh for the density of states, spin-polarised): 40 s on 16 vCPUs (AMD EPYC)."]}}